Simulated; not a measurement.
{"formula": "Sr2CaPt7Al2", "space_group": "R-3m", "property": "plasma frequency and Fermi velocity", "method": {"name": "r²SCAN", "program": "The DFT code and BoltzTraP2 26.3.1", "known_error": "In our tests on 28 metals, its plasma frequencies missed the measured ones by 13% in the median and were mostly too high, most of all in the magnets Fe and FeSn, at 1.7 and 2.6 times the measured."}, "notes": ["BoltzTraP2 interpolated the bands from 1935 irreducible k-points. The sums over the Fermi surface are at 300 K, without spin–orbit coupling. The plasma frequency is Drude's, unscreened. All electrons are taken to have one mean free path λ, which isn't calculated. Correlations that make electrons heavier are left out."], "values": {"plasma_frequency_eV": 3.16, "rms_fermi_velocity_1e5_m_per_s": 4.45, "resistivity_times_mean_free_path_1e-16_ohm_m2": 23.5, "lowest_plasma_frequency_eV": 2.8, "highest_plasma_frequency_eV": 3.79, "resistivity_times_mean_free_path_along_best_axis_1e-16_ohm_m2": 16.7, "resistivity_times_mean_free_path_along_worst_axis_1e-16_ohm_m2": 29.6}, "structure": {"cell": {"a": 5.592, "c": 25.15}, "sites": [["Sr", "6c", 0, 0, 0.1401], ["Ca", "3a", 0, 0, 0], ["Pt", "3b", 0, 0, 0.5], ["Pt", "18h", 0.1659, 0.8341, 0.4089], ["Al", "6c", 0, 0, 0.3329]], "relaxed_in": "r²SCAN", "starting_structure": "a guess, made by putting other elements into another crystal's structure, and relaxing or resizing it with learned potentials"}, "ground_state": {"method": "r²SCAN", "program": "dft", "energy_above_hull_meV_per_atom": 8, "magnetic_order": "none"}, "notes_on_the_results": {"notes": ["The plasma frequency is 2.80 eV in the ab plane and 3.79 along c, with a root mean square of 3.16. On their own k-mesh, these sums have 0.37 states per eV and atom at the Fermi level.", "The resistivity times λ is 29.6 × 10⁻¹⁶ Ω m² in the ab plane and 16.7 along c, with a harmonic mean of 23.5."]}, "run_times": {"this_property": ["r²SCAN single point with band energies (12 atoms, 196 k-points, bands at 42 k-points): 22 s on 4 vCPUs (AMD EPYC).", "r²SCAN single point with band energies, 9 runs (12 atoms, 196 k-points): from 10 s (bands at 132 k-points) to 39 s (bands at 826 k-points) on 16 vCPUs (AMD EPYC), summing to 3.9 min.", "BoltzTraP2, band interpolation and Boltzmann transport, 5 runs (12 atoms): from 4 s (7 bands, 42 irreducible k-points) to 26 s (8 bands, 1,935 irreducible k-points) on 4 vCPUs (AMD EPYC), summing to 51 s.", "Together these used 68 vCPU-minutes."]}}